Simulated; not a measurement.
{"material": "Pm-3m HoMg(110) on Pmc2₁ AlInN₂(100) [wurtzite (11-20)]", "family": "metals on semiconductors and insulators", "design": {"substrate": "AlInN2", "film": "HoMg", "fit": 1}, "method": "One abrupt interface between two stoichiometric slabs in vacuum, at 0 K, with the film strained to the substrate. Indices are on the axes of each space group's standard setting. Each crystal was relaxed beforehand in r²SCAN+rVV10 in VASP. The learned potential PET-MAD ranked its faces and endings, and with D3 chose the arrangement, and but for magnetic metals and some other magnets set the film's thinning and inner displacements and each slab's far face, which DFT holds as they are. r²SCAN+rVV10 in our DFT code (PAW, 480 eV, dipole correction) relaxed up to 6 Å on each side of the interface, and the same atoms of each slab alone, for up to three pairs of endings. The values are those of the pair with the highest work of separation less the cost of its two cuts, which is the potential's less what the bare slabs gain in DFT. Band edges are those of the unstrained bulk crystals in HSE06, plus any spin–orbit shift from r²SCAN in VASP, lined up by the atoms' potentials in each slab's middle, and followed to the interface along any field there.", "check_against_measurements": {"summary": "The barriers were compared with published measurements on 249 pairs, whatever face was measured and with a pair's two barriers related by its measured gap, and were 0.45 eV off for electrons and 0.53 for holes (root mean square), with the largest misses on wide gaps. Their differences between two substrates under one metal beat predicting none, though for electrons only narrowly without the gaps of over 5 eV, but those between two metals on one substrate didn't: they were 0.44 eV off against 0.38, though 70% of those measured at 0.2 eV or more had the right sign. The works were compared with those of 62 pairs, mostly from liquid drops on ceramics or glass and then raised by 28% (the median by which the solid metals' calculated surface energies exceed their liquids' measured surface tensions), and were 0.76 J/m² too high on average, most of all on nitrides, SiC and diamond, and their differences were worse than predicting none (1.04 against 0.54 J/m²). The dipole is unchecked. Where two metals' barriers were calculated to differ by 0.65 eV or more, the measured difference was typically a third of that, so a ranking of metals is the calculation's, and may not hold in real contacts. The 25 electron barriers that were calculated at 0.6 eV or less, with 1.5 eV or more for holes, were 0.5 eV too low on average. About a fifth of the library was added after this comparison: most of its magnets, ordered alloys and semimetals, every crystal of over 24 atoms, and those with Pr, Nd or a noble gas. Eleven electron barriers with those metals, seven of them Cr's, were then 0.77 eV off, or 0.43 without Cr on BN, which was 2.2 eV too low. Three more were stopped unfinished.", "properties": {"electron barrier": {"bar": "missed, with an error in a change of substrate of 0.63 eV, against a bar of 0.40 and 1.31 for predicting no change", "least_change_taken_as_resolved": "0.65 eV"}, "hole barrier": {"bar": "missed, with an error in a change of substrate of 0.80 eV, against a bar of 0.40 and 1.71 for predicting no change", "least_change_taken_as_resolved": "0.8 eV"}}, "failed": {"a barrier's change between two metals on one substrate": "an error of 0.44 eV, against a bar of 0.40 and 0.38 for predicting no change", "work of separation": "an error in a change of 1.04 J/m², against a bar of 0.45 and 0.54 for predicting no change"}}, "known_limit": "Against measurements of liquid metals on crystals with a gap, this method's works of separation did worse than predicting no change. They are those of ideal, clean faces, and can be many times the measured ones, above all on diamond, SiC and nitrides. Where our DFT code holds a lanthanide's 4f shell in the core, it uses pslibrary's PAW files with an added f projector. That projector was set by agreement with VASP, so a repeat in VASP isn't wholly independent.", "warnings": ["Under this face, AlInN₂'s ordered cell has planes with unlike shares of In and Al, where a random alloy's are alike. So its bare levels and the values belong to this ordering and ending, and needn't be the alloy's.", "The 4f electrons of Ho are held in the core, as for a trivalent atom, by pslibrary's PAW files with an added f projector that was set by agreement with VASP.", "AlInN₂ is a small ordered cell, which stands for a crystal whose mixed atoms are usually disordered. Its gap and band edges may differ from a random one's by a few tenths of an eV.", "Nothing tests how far the two crystals would react in time, or whether this interface could be grown. Other faces, endings or oxygen contents can give very different values."], "caution": "Some of these results are doubtful; see the notes after them.", "substrate": {"formula": "AlInN2", "space_group": "Pmc2_1", "lattice_lengths_A": [3.288, 5.762, 5.368], "face": "(100)", "cells_in_the_ending": 1, "outer_planes_before_relaxing": "In₂N₂, Al₂N₂ at 1.6 Å", "on_the_relaxed_bare_face": "each element's outermost atom lies at a depth of 0.0 Å for N, 0.0 Å for In and 1.6 Å for Al", "hse06_gap_eV": 2.51, "r2scan_rvv10_gap_without_spin_orbit_coupling_eV": 1.75, "spin_orbit_coupling_included": true, "bare_ionisation_energy_eV": 5.72, "bare_electron_affinity_eV": 3.2}, "film": {"formula": "HoMg", "space_group": "Pm-3m", "lattice_lengths_A": [3.764, 3.764, 3.764], "face": "(110)", "cells_in_the_ending": 1, "outer_planes_before_relaxing": "HoMg, HoMg at 2.7 Å", "on_the_relaxed_bare_face": "each element's outermost atom lies at a depth of 0.0 Å for Mg and 0.3 Å for Ho", "note": "The lattice lengths are the unstrained crystal's, and the bare levels the strained film's.", "bare_work_function_eV": 3.74}, "fit": "3 cells of HoMg(110) on 2 of AlInN₂(100), with [1-10] along [001], in 61.9 Å² and 126 atoms; the film is strained by +2.1% and +0.9% in the plane and −0.7% along its normal", "values": {"electron_barrier_eV": 0.19, "hole_barrier_eV": 2.32, "work_of_separation_J_per_m2": 2.92, "shortest_distance_across_A": 2.12, "interface_dipole_eV": 0.35}, "standard_errors": {"electron_barrier_eV": 0.2, "hole_barrier_eV": 0.2, "interface_dipole_eV": 0.2}, "definitions": {"electron_barrier_eV": "The substrate's conduction edge less the Fermi level.", "hole_barrier_eV": "The Fermi level less the substrate's valence edge.", "work_of_separation_J_per_m2": "The energy to part the interface into two relaxed slabs, with the film still strained.", "shortest_distance_across_A": "The shortest distance between an atom of the substrate and one of the film.", "interface_dipole_eV": "How far joining raises the film's levels against the substrate's, from where a common vacuum level puts them.", "standard_errors": "Rough allowances for tied endings, a field in a slab, charge in r²SCAN's bands or a semimetal's gap on the k-mesh. They aren't statistical, and leave out the method's own error."}, "search": ["the learned potential PET-MAD, with D3's dispersion, relaxed 32 placings of 2 pairs of endings, and has a work of separation of 2.54 J/m² for this one", "AlInN₂ ends, before relaxing and in one cell of its face, in In₂N₂, Al₂N₂ at 1.6 Å", "HoMg ends, before relaxing and in one cell of its face, in HoMg, HoMg at 2.7 Å", "AlInN₂'s indices are on its ordered cell's axes, and its (100) is the (11-20) face of its parent wurtzite", "the potential has no spin, and was given Y in place of Ho"], "other_endings": ["in the same DFT with AlInN₂ ending in Al₂N₂, In₂N₂ at 1.6 Å, which ranks 0.81 J/m² behind: electron barrier −0.06 eV, hole barrier 2.58 eV, dipole −0.48 eV and work of separation 2.11 J/m², with a bare ionisation energy of 6.79 eV for AlInN₂ and Mg–N nearest across (its joined cell's furthest atom, of Ho, moved 0.54 Å; less sure, for charge in r²SCAN's own bands and a negative barrier)"], "bonding": "shortest distance across 2.12 Å (Mg–N, the film's atom first); contacts within 1.17 times their covalent radii and 0.7 Å of both atoms' shortest: Mg–N 1.6 per nm² at 2.12 Å, Ho–N 9.7 per nm² at 2.20–2.69 Å, Ho–Al 1.6 per nm² at 2.70 Å, Ho–In 3.2 per nm² at 2.77–2.90 Å, Mg–In 4.8 per nm² at 2.77–3.17 Å", "structure": {"cell_A": [[5.368, 0.0, 0.0], [0.0, 11.524, 0.0], [0.0, 0.0, 44.8]], "symbols": "Al Al N N In In N N Al Al N N In In N N Al Al N N In In N N Al Al N N In In N N Al Al N N In In N N Al Al N N In In N N Al Al N N In In N N Al Al N N In In N N Al Al N N In In N N Al Al N N In In N N Al Al N N In In N N Al Al N N In In N N Ho Mg Ho Mg Ho Mg Ho Mg Ho Mg Ho Mg Ho Mg Ho Mg Ho Mg Ho Mg Ho Mg Ho Mg Ho Mg Ho Mg Ho Mg", "substrate_atoms": 96, "positions_from_the_learned_potential_A": [[2.76, 3.59, 7.16], [0.07, 2.18, 7.16], [4.51, 3.67, 6.85], [1.82, 2.1, 6.85], [5.34, 4.79, 8.44], [2.66, 0.98, 8.44], [2.15, 4.67, 8.56], [4.83, 1.09, 8.56], [2.7, 3.79, 10.19], [0.02, 1.97, 10.19], [4.59, 3.68, 10.14], [1.9, 2.08, 10.15], [0.0, 4.75, 11.81], [2.69, 1.01, 11.81], [2.19, 4.67, 11.81], [4.87, 1.09, 11.81], [2.7, 3.81, 13.45], [0.01, 1.96, 13.45], [4.57, 3.65, 13.45], [1.89, 2.11, 13.45], [0.0, 4.75, 15.09], [2.69, 1.01, 15.09], [2.19, 4.67, 15.09], [4.87, 1.09, 15.09], [2.7, 3.81, 16.74], [0.01, 1.96, 16.74], [4.57, 3.65, 16.74], [1.89, 2.11, 16.74], [0.0, 4.75, 18.38], [2.69, 1.01, 18.38], [2.19, 4.67, 18.38], [4.87, 1.09, 18.38], [2.7, 3.81, 20.03], [0.01, 1.96, 20.03], [4.57, 3.65, 20.03], [1.89, 2.11, 20.03], [5.35, 4.81, 21.65], [2.69, 0.99, 21.63], [2.15, 4.72, 21.62], [4.85, 1.03, 21.62], [2.62, 3.8, 23.2], [5.36, 1.95, 23.16], [4.49, 3.61, 23.17], [1.86, 2.09, 23.23], [5.14, 4.11, 25.09], [2.65, 1.24, 25.02], [2.0, 4.49, 24.83], [4.92, 1.34, 24.9], [2.76, 9.35, 7.16], [0.07, 7.94, 7.16], [4.51, 9.43, 6.85], [1.82, 7.86, 6.85], [5.34, 10.55, 8.44], [2.66, 6.74, 8.44], [2.15, 10.43, 8.56], [4.83, 6.86, 8.56], [2.7, 9.56, 10.19], [0.02, 7.73, 10.19], [4.59, 9.44, 10.14], [1.9, 7.85, 10.15], [0.0, 10.51, 11.81], [2.69, 6.78, 11.81], [2.19, 10.43, 11.81], [4.87, 6.86, 11.81], [2.7, 9.57, 13.45], [0.01, 7.72, 13.45], [4.57, 9.41, 13.45], [1.89, 7.87, 13.45], [0.0, 10.51, 15.09], [2.69, 6.78, 15.09], [2.19, 10.43, 15.09], [4.87, 6.86, 15.09], [2.7, 9.57, 16.74], [0.01, 7.72, 16.74], [4.57, 9.41, 16.74], [1.89, 7.87, 16.74], [0.0, 10.51, 18.38], [2.69, 6.78, 18.38], [2.19, 10.43, 18.38], [4.87, 6.86, 18.38], [2.7, 9.57, 20.03], [0.01, 7.72, 20.03], [4.57, 9.41, 20.03], [1.89, 7.87, 20.03], [5.34, 10.47, 21.7], [2.67, 6.81, 21.74], [2.15, 10.43, 21.62], [4.86, 6.91, 21.73], [2.65, 9.66, 23.21], [0.0, 7.72, 23.37], [4.56, 9.43, 23.5], [1.91, 7.91, 23.48], [0.25, 10.76, 25.23], [1.83, 6.53, 25.27], [2.35, 10.57, 24.83], [4.92, 6.92, 25.15], [4.69, 5.82, 37.8], [2.0, 7.74, 37.95], [2.01, 5.81, 35.3], [4.69, 7.74, 35.22], [4.69, 5.81, 32.59], [2.0, 7.74, 32.59], [1.94, 5.79, 29.92], [4.67, 7.87, 29.83], [4.47, 6.03, 27.21], [1.44, 8.11, 27.69], [4.69, 9.66, 37.8], [2.0, 0.05, 37.95], [2.01, 9.66, 35.3], [4.69, 0.05, 35.22], [4.69, 9.66, 32.59], [2.0, 0.05, 32.59], [2.04, 9.68, 30.18], [4.74, 11.45, 29.81], [3.64, 8.81, 25.62], [2.25, 11.17, 27.46], [4.69, 1.97, 37.8], [2.0, 3.9, 37.95], [2.01, 1.97, 35.3], [4.69, 3.89, 35.22], [4.69, 1.97, 32.59], [2.0, 3.89, 32.59], [2.05, 1.95, 29.89], [4.68, 3.87, 29.83], [4.94, 1.75, 27.08], [2.19, 3.79, 26.83]], "relaxed_positions_A": [[2.76, 3.59, 7.16], [0.07, 2.18, 7.16], [4.51, 3.67, 6.85], [1.82, 2.1, 6.85], [5.34, 4.79, 8.44], [2.66, 0.98, 8.44], [2.15, 4.67, 8.56], [4.83, 1.09, 8.56], [2.7, 3.79, 10.19], [0.02, 1.97, 10.19], [4.59, 3.68, 10.14], [1.9, 2.08, 10.15], [0.0, 4.75, 11.81], [2.69, 1.01, 11.81], [2.19, 4.67, 11.81], [4.87, 1.09, 11.81], [2.7, 3.81, 13.45], [0.01, 1.96, 13.45], [4.57, 3.65, 13.45], [1.89, 2.11, 13.45], [0.0, 4.75, 15.09], [2.69, 1.01, 15.09], [2.19, 4.67, 15.09], [4.87, 1.09, 15.09], [2.7, 3.81, 16.74], [0.01, 1.96, 16.74], [4.57, 3.65, 16.74], [1.89, 2.11, 16.74], [0.0, 4.75, 18.38], [2.69, 1.01, 18.38], [2.19, 4.67, 18.38], [4.87, 1.09, 18.38], [2.7, 3.81, 20.03], [0.01, 1.96, 20.03], [4.57, 3.65, 20.03], [1.89, 2.11, 20.03], [5.34, 4.8, 21.68], [2.69, 0.99, 21.64], [2.14, 4.73, 21.6], [4.85, 1.03, 21.61], [2.59, 3.78, 23.18], [5.35, 1.94, 23.2], [4.46, 3.6, 23.18], [1.85, 2.06, 23.22], [5.07, 4.26, 25.09], [2.66, 1.28, 25.02], [1.9, 4.42, 24.77], [4.9, 1.24, 24.87], [2.76, 9.35, 7.16], [0.07, 7.94, 7.16], [4.51, 9.43, 6.85], [1.82, 7.86, 6.85], [5.34, 10.55, 8.44], [2.66, 6.74, 8.44], [2.15, 10.43, 8.56], [4.83, 6.86, 8.56], [2.7, 9.56, 10.19], [0.02, 7.73, 10.19], [4.59, 9.44, 10.14], [1.9, 7.85, 10.15], [0.0, 10.51, 11.81], [2.69, 6.78, 11.81], [2.19, 10.43, 11.81], [4.87, 6.86, 11.81], [2.7, 9.57, 13.45], [0.01, 7.72, 13.45], [4.57, 9.41, 13.45], [1.89, 7.87, 13.45], [0.0, 10.51, 15.09], [2.69, 6.78, 15.09], [2.19, 10.43, 15.09], [4.87, 6.86, 15.09], [2.7, 9.57, 16.74], [0.01, 7.72, 16.74], [4.57, 9.41, 16.74], [1.89, 7.87, 16.74], [0.0, 10.51, 18.38], [2.69, 6.78, 18.38], [2.19, 10.43, 18.38], [4.87, 6.86, 18.38], [2.7, 9.57, 20.03], [0.01, 7.72, 20.03], [4.57, 9.41, 20.03], [1.89, 7.87, 20.03], [5.33, 10.47, 21.72], [2.67, 6.83, 21.78], [2.14, 10.43, 21.61], [4.87, 6.92, 21.73], [2.65, 9.69, 23.22], [0.01, 7.74, 23.41], [4.54, 9.44, 23.49], [1.93, 7.93, 23.53], [0.15, 10.66, 25.18], [1.92, 6.42, 25.32], [2.29, 10.6, 24.86], [4.91, 6.93, 25.1], [5.1, 5.91, 37.68], [2.42, 7.83, 37.82], [2.42, 5.91, 35.17], [5.11, 7.83, 35.09], [5.1, 5.91, 32.47], [2.42, 7.83, 32.47], [2.33, 5.81, 29.73], [5.05, 7.78, 30.01], [4.86, 6.28, 27.22], [-0.15, 9.76, 27.93], [5.1, 9.75, 37.68], [2.42, 0.15, 37.82], [2.42, 9.75, 35.17], [5.11, 0.15, 35.09], [5.1, 9.75, 32.47], [2.42, 0.15, 32.47], [2.44, 9.68, 29.93], [5.08, 11.75, 29.95], [3.39, 8.75, 25.64], [2.43, 11.24, 27.3], [5.1, 2.07, 37.68], [2.42, 3.99, 37.82], [2.42, 2.07, 35.17], [5.11, 3.99, 35.09], [5.1, 2.07, 32.47], [2.42, 3.99, 32.47], [2.38, 2.08, 29.71], [5.03, 3.94, 29.7], [5.08, 1.79, 26.99], [2.41, 3.89, 26.76]], "largest_force_eV_per_A": 0.029}, "notes_on_the_results": {"warnings": ["The Fermi level has reached r²SCAN's own conduction band, whose carriers hold it back, so the barriers are less sure. The edges are read just behind the relaxed atoms.", "The joined cell has rearranged, moving an atom of Mg in HoMg by 3.3 Å, and another search could end elsewhere.", "The crystals have begun to react or mix, and the values include that. These atoms have lost at least half of their shortest bonds to their own crystal, and are bonded to the other: 1 Ho of HoMg (from Mg to N)."]}, "run_times": ["structure search with the learned potential PET-MAD and D3 (126 atoms): 279 s on 16 vCPUs (AMD EPYC).", "r²SCAN+rVV10 potentials and edges of a bulk crystal in our DFT code (8 atoms): 5 s on 16 vCPUs (AMD EPYC).", "HSE06 band edges of a bulk crystal in our DFT code (8 atoms): 9 s on 16 vCPUs (AMD EPYC).", "r²SCAN+rVV10 relaxation of a slab in our DFT code, 5 runs (30 to 126 atoms): 59 to 1,625 s each on 16 vCPUs (AMD EPYC, Intel Xeon).", "r²SCAN+rVV10 single point of a slab in our DFT code, 5 runs (30 to 126 atoms): 28 to 325 s each on 16 vCPUs (AMD EPYC, Intel Xeon)."]}